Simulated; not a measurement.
{"series": "The cleavage of diamond-cubic crystals on (1 1 1), with Li between sites, 1 in 4 cells", "what_changes": "the crystal", "about": "These values are gathered from the members' own records, and the series may have further members that aren't given here. A pair of members is compared in the methods that have both. The methods disagree on it if two put it in opposite orders, each by more than any stated margin, and it's otherwise too close to tell if one is within that margin. Signs are counted likewise. A percentage is null where the mean size is within the margin. Agreement between methods doesn't show that they're right.", "quantities": [{"quantity": "the change in the relaxed work of separation, in eV for each guest"}, {"quantity": "the change in the peak of the rigid traction, in per cent", "methods_and_checks": ["The work of separation is the energy to part the crystal at a cut, per unit area, and so is the sum of the two new faces' energies. The rigid one moves the two sides apart with no atom relaxed, and the traction is its slope with the opening. The relaxed work's change for each guest is the guest's energy on the new face less that in the crystal, which is the segregation energy in Rice and Wang's theory of embrittlement. A negative one weakens the crystal. The number of guests is fixed, as in a fast fracture, and every cell is neutral. r²SCAN relaxed a member in VASP 6.6.1 (a patched build), and any other functional is a single point on its structures, strained to its own lattice but for HSE06 and r²SCAN+rVV10. Values of this sort haven't been checked against measurements."], "agreement": {"margin": 1.0, "all methods": {"on_each_pair's_order": {"agree": 1, "disagree": 0}}, "PBEsol against r2SCAN": {"on_each_pair's_order": {"agree": 1, "disagree": 0}, "mean_difference": 0.95, "mean_absolute_difference_as_percent_of_the_mean_size": 4.2}, "r2SCAN+rVV10 against r2SCAN": {"on_each_pair's_order": {"agree": 1, "disagree": 0}, "mean_difference": 0.75, "mean_absolute_difference_as_percent_of_the_mean_size": 2.3}}}]}